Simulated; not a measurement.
{"series": "Adsorption of N on monoclinic HfO₂(001)", "what_changes": "how the surface is ended", "about": "These values are gathered from the members' own records, and the series may have further members that aren't given here. A pair of members is compared in the methods that have both. The methods disagree on it if two put it in opposite orders, each by more than any stated margin, and it's otherwise too close to tell if one is within that margin. Signs are counted likewise. A percentage is null where the mean size is within the margin. Agreement between methods doesn't show that they're right.", "quantities": [{"quantity": "adsorption energy, in eV", "methods_and_checks": ["Plane-wave PAW DFT, with one adsorbate in a periodic slab's cell. A learned potential proposed the poses, r²SCAN+rVV10 relaxed the best, and the other functionals took its lowest structure, which they relaxed again on metals and left as it was elsewhere, so another form may be lower in them. Each value is for the lowest structure found in which the adsorbate stays whole, counted from the clean slab and the free adsorbate, and is negative for binding. A member that reacted in every start, or in effect in its lowest structure, is missing. Reactions weren't searched for and no barrier was calculated, so a member with no remark on a lower product may be only metastable too. Members can also differ in their cell, as each one's coverage shows, and unlike surfaces in their slab's thickness and in how fully they're ended."], "members": [{"member": "bare monoclinic HfO₂(001)", "note": "0.9 per nm²; N bonded to the surface's Hf at 2.23 Å, with 1 Hf–O bond of the slab opened; counted from a metastable form of the clean slab; its class is unchecked against measurements", "r²SCAN+rVV10": -2.54, "rev-vdW-DF2": -2.75, "RPBE-D3": -2.47, "HSE06-D3": -2.59, "ωB97M-V": -2.42}, {"member": "fluorinated monoclinic HfO₂(001), with 7.6 bridging F per nm²", "note": "0.9 per nm²; N bonded to the surface's Hf at 2.08 Å, with 1 Hf–O bond of the slab opened; counted from a metastable form of the clean slab; its class is unchecked against measurements", "r²SCAN+rVV10": -1.55, "rev-vdW-DF2": -1.91, "RPBE-D3": -1.69, "HSE06-D3": -1.6, "ωB97M-V": -1.39}, {"member": "aminated monoclinic HfO₂(001), with 3.8 bridging NH₂ and 3.8 bridging OH per nm²", "note": "0.9 per nm²; N bonded to the surface's Hf at 2.13 Å, hydrogen-bonded, with 1 Hf–O and 1 O–H bonds of the slab opened, reaching below the outermost atoms; counted from a metastable form of the clean slab; the search also met a lower product of a reaction, at -2.76 eV in r²SCAN+rVV10; its class is unchecked against measurements", "r²SCAN+rVV10": -1.57, "rev-vdW-DF2": -1.91, "RPBE-D3": -1.66, "HSE06-D3": -1.64, "ωB97M-V": -1.43}, {"member": "hydroxylated monoclinic HfO₂(001), with 7.6 bridging OH per nm²", "note": "0.9 per nm²; N bonded to the surface's Hf at 2.13 Å, hydrogen-bonded, with 1 Hf–O and 1 O–H bonds of the slab opened, reaching below the outermost atoms; its class is unchecked against measurements", "r²SCAN+rVV10": -1.59, "rev-vdW-DF2": -1.94, "RPBE-D3": -1.65, "HSE06-D3": -1.65, "ωB97M-V": -1.45}], "agreement": {"margin": 0.05, "all methods": {"on_each_member's_sign": {"agree": 4, "disagree": 0}, "on_each_pair's_order": {"agree": 3, "disagree": 0, "too_close_to_tell": 3}}, "rev-vdW-DF2 against r²SCAN+rVV10": {"on_each_member's_sign": {"agree": 4, "disagree": 0}, "on_each_pair's_order": {"agree": 3, "disagree": 0, "too_close_to_tell": 3}, "mean_difference": -0.315, "mean_absolute_difference_as_percent_of_the_mean_size": 17.4, "mean_absolute_difference_in_changes_between_members_as_percent_of_their_mean_size": 15.4}, "RPBE-D3 against r²SCAN+rVV10": {"on_each_member's_sign": {"agree": 4, "disagree": 0}, "on_each_pair's_order": {"agree": 3, "disagree": 0, "too_close_to_tell": 3}, "mean_difference": -0.055, "mean_absolute_difference_as_percent_of_the_mean_size": 5.0, "mean_absolute_difference_in_changes_between_members_as_percent_of_their_mean_size": 22.1}, "HSE06-D3 against r²SCAN+rVV10": {"on_each_member's_sign": {"agree": 4, "disagree": 0}, "on_each_pair's_order": {"agree": 3, "disagree": 0, "too_close_to_tell": 3}, "mean_difference": -0.0575, "mean_absolute_difference_as_percent_of_the_mean_size": 3.2, "mean_absolute_difference_in_changes_between_members_as_percent_of_their_mean_size": 2.3}, "ωB97M-V against r²SCAN+rVV10": {"on_each_member's_sign": {"agree": 4, "disagree": 0}, "on_each_pair's_order": {"agree": 3, "disagree": 0, "too_close_to_tell": 3}, "mean_difference": 0.14, "mean_absolute_difference_as_percent_of_the_mean_size": 7.7, "mean_absolute_difference_in_changes_between_members_as_percent_of_their_mean_size": 4.0}}}]}